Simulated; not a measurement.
{"reaction": "MoO2Cl2 + H2 → MoH(O)(OH)Cl2", "what": "Addition in the gas: the H–H bond of H2 adds across Mo=O, with H going to Mo.", "about": "One reaction of two uncharged molecules in the gas. The first is a precursor for atomic layer or chemical vapour deposition, a fragment of one or the product of its earlier exchanges, and the other a co-reactant, etchant, by-product or radical that it may meet. Such reactions run where doses overlap, and are only analogues of those on a surface. The reaction was listed by rule, so the same pair may react faster in another way, and its molecules may never have been made. Each is taken as a monomer, though some, such as BH3 and many of Al's, dimerise. Formulas show which atoms are joined, and no multiple bonds.", "method": {"program": "PySCF 2.15.1, in Gaussian basis sets with density fitting. Elements beyond Kr have scalar-relativistic core potentials, and lighter ones no relativity.", "search": "The learned potential OrbMol-v2 searched each molecule's shapes, conformers and spins. It sought the path from random guesses with the bonds half made, and by drawing the free molecules together, and followed each saddle down on both sides. Isomers of one complex are taken to interconvert freely.", "structures": "The lowest few forms of each molecule and the lowest path's saddles were relaxed in ωB97X-D3(BJ), in def2-TZVP with def2-SVP on C and H. So were that path's intermediates, and the reactants' complex and the deepest one where the potential binds them by over 34 kJ/mol, in one whole spin. That functional also gave the harmonic vibrations (by finite differences), the dipoles, the Mayer bond orders and the Hirshfeld charges, whose free atoms are spherical, spin-restricted Hartree–Fock ones.", "energies": "Single points on those structures in def2-TZVPD, with no counterpoise correction. ωB97M-V is the main method, and each molecule has the spin that is lowest in it. Open shells are unrestricted, and so is a singlet saddle, pair's complex or molecule with a partly filled d shell, where ωB97X-D3(BJ) finds that lower. Those states were tested for stability only in that functional, from which the others start. The d⁰ molecules of Cr, Ru and Os were tested too, unless a doubt says otherwise, but are taken as open shells only where all four functionals prefer that by 8 kJ/mol or more, since exact exchange favours it. Other singlet molecules are restricted and untested. r²SCAN has no exact exchange, and usually puts barriers too low. Spin–orbit coupling is left out, but for the levels of free O, OH and halogen atoms, which are from separate first-order PBE0 runs in our DFT code.", "CCSD(T)": "On restricted Hartree–Fock orbitals with a frozen core, in def2-TZVPP, plus MP2's change on going to def2-QZVPP. It isn't extrapolated to a complete basis. Transition metals' outer s and p shells, and the d shells of Ga to Br and In to I, are correlated in these valence bases with no counterpoise correction, which overbinds their saddles and complexes (by up to 26 kJ/mol, or 39%, in a few tests in MP2).", "thermal_terms": "Ideal gases at 1 bar, of rigid rotors with unscaled harmonic vibrations, each in one conformer. The entropy of modes under about 100 cm⁻¹ is damped by Grimme's formula. All the methods share these terms.", "rates": "Transition-state theory from the free reactants over each saddle, with Eckart's tunnelling. That is in series with their meeting, as hard spheres 5 Å across, and with the products' parting, by detailed balance with such a meeting (or for a single product, with its falling apart at kT/h). They're forward rates, in the limit of high pressure, with any complex in a steady state. An error of 10 kJ/mol changes one eightfold at 300 °C. The shared entropies' error can be tenfold too, and isn't in the spread."}, "known_errors": ["Against measurements on small molecules, ωB97M-V missed three of our five marks. Its reaction enthalpies are off by 7 kJ/mol on average (8%) in 27 cases with no transition metal, which passed, and by 20 (24%) in 14 with one, which missed. Its 16 rates of abstraction are off threefold on average, which passed. Its 12 other rates are off twentyfold, and their changes between like cases by 106%, which missed. The worst are its only two of transition metals: Ti(NMe2)4 with NH3 is ten million times too slow, for no known reason, and Fe(CO)4 with H2, which changes spin, 20,000 times too fast. Its 20 activation energies are off by 7 kJ/mol (42%), which missed. In that order CCSD(T), which lacks that Ti case, is off by 6%, 16%, elevenfold, eightfold and 21%. Four more cases have no calculated rate. Nearly all the rates are of silanes and germanes, and none is of Mo, W, Ru, Rh or Ir, nor of an exchange between centres, a silylation, an addition to an oxo or a transfer of O.", "In 47 random cases with a rate, most of them small, a separate search from other random starts gave one over ten times higher in 1 (2%), by 300,000 times, and over ten times lower in 2.", "DFT refines only the potential's lowest saddle for a stage, unless that fails. "], "molecules": {"MoO2Cl2": {"spin": "singlet", "charges_e": ["Mo +0.89"], "dipole_D": 1.02, "symmetry_number": 2}, "H2": {"spin": "singlet", "reacting_bonds": ["H–H 0.76 Å, order 1.00"], "dipole_D": 0.0, "symmetry_number": 2}, "MoH(O)(OH)Cl2": {"spin": "singlet", "reacting_bonds": ["Mo–H 1.66 Å, order 0.91", "H–O 0.97 Å, order 0.94"], "charges_e": ["Mo +0.82"], "dipole_D": 2.37, "symmetry_number": 1}}, "the_parted_bond_in_the_product": "H–H 4.01 Å, order 0.00", "reaction_enthalpy_at_298_K_kJ_mol": {"ωB97M-V": 53.6, "PW6B95-D3(BJ)": 61.8, "PBE0-D3(BJ)": 53.4, "r²SCAN-D4": 69.3, "CCSD(T)": 76.3, "range": "22.9 kJ/mol, 36% of their mean size", "signs": "agree"}, "of_which_zero_point_kJ_mol": 21.3, "reaction_entropy_at_298_K_J_mol_K": -109.7, "ωB97M-V_reaction_free_energy_at_1_bar_kJ_mol": {"100 °C": 94.6, "200 °C": 105.8, "300 °C": 117.1, "400 °C": 128.3}, "paths": [{"whole_spin": "singlet", "tries": 192, "path": "The lowest found. A lower one may exist.", "stages": [{"saddle_between": "the reactants' complex and the product, by descents in DFT", "imaginary_mode_cm-1": "1744i", "enthalpy_over_the_free_reactants_at_298_K_kJ_mol": {"ωB97M-V": 175.8, "PW6B95-D3(BJ)": 175.8, "PBE0-D3(BJ)": 162.3, "r²SCAN-D4": 166.7, "CCSD(T)": 180.7, "range": "18.4 kJ/mol, 11% of their mean size", "signs": "agree"}, "of_which_zero_point_kJ_mol": 10.5, "entropy_at_298_K_J_mol_K": -111.4, "parting": ["H–H 1.10 Å, order 0.32"], "forming": ["Mo–H 1.83 Å, order 0.61", "H–O 1.23 Å, order 0.41"], "other_bonds_between_the_two": ["Mo–H 1.86 Å, order 0.25"], "charge_on_the_first_reactants_atoms_e": -0.08, "structure_Å": "Mo 0.00 0.00 0.00; Cl -0.73 -0.02 2.14; Cl -2.12 -0.56 -0.69; O 0.91 1.51 -0.19; O 1.03 -1.27 -0.17; H -0.03 0.39 -1.79; H 0.56 1.19 -1.32"}]}], "rates": {"°C": [100, 200, 300, 400], "log10_rate_constant_cm3_per_molecule_and_s": {"ωB97M-V": [-35.5, -30.9, -27.6, -25.3], "PW6B95-D3(BJ)": [-35.6, -30.9, -27.6, -25.3], "PBE0-D3(BJ)": [-33.7, -29.4, -26.4, -24.2], "r²SCAN-D4": [-34.3, -29.9, -26.8, -24.6], "CCSD(T)": [-36.3, -31.4, -28.1, -25.7], "range": [2.6, 2.0, 1.7, 1.5]}, "ωB97M-V_log10_chance_per_collision": [-26.7, -22.1, -18.9, -16.6], "ωB97M-V_limited_at_300_°C_by": "a saddle", "ωB97M-V_tunnelling_factor_at_the_highest_saddle": [20.0, 4.5, 2.5, 1.9]}, "doubts": ["A single product has to lose its energy in collisions, so at a reactor's low pressure the rate can be far lower, or the product may fall apart in another way."], "run_times": ["search over shapes, conformers and spins, with the learned potential OrbMol-v2, 3 runs (2 to 7 atoms): 12 to 28 s each on 4 vCPUs (AMD EPYC, Intel Xeon).", "ωB97X-D3(BJ) relaxations and vibrations, and single points in four functionals, in PySCF, 2 runs (5 to 7 atoms): 182 to 306 s each on 8 vCPUs (Intel Xeon).", "ωB97X-D3(BJ) relaxations and vibrations, and single points in four functionals, in PySCF (2 atoms): 8 s on 4 vCPUs (AMD EPYC).", "search for a reaction's path, with the learned potential OrbMol-v2, 2 runs (7 atoms): 130 to 173 s each on 16 vCPUs (AMD EPYC).", "ωB97X-D3(BJ) saddle search and vibrations, and single points in four functionals, in PySCF (7 atoms): 609 s on 8 vCPUs (AMD EPYC).", "CCSD(T) in a triple-zeta basis, and MP2 in that and a quadruple-zeta one, in PySCF, 3 runs (5 to 7 atoms): 304 to 669 s each on 8 vCPUs (AMD EPYC).", "CCSD(T) in a triple-zeta basis, and MP2 in that and a quadruple-zeta one, in PySCF (2 atoms): 4 s on 4 vCPUs (AMD EPYC)."]}